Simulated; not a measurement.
{"material": "Pm-3m YPd₃(100) on I-42m Cu₂CdGeSe₄(001)", "family": "metals on semiconductors and insulators", "design": {"substrate": "Cu2CdGeSe4", "film": "YPd3", "fit": 1}, "method": "One abrupt interface between two stoichiometric slabs in vacuum, at 0 K, with the film strained to the substrate. Indices are on the axes of each space group's standard setting. Each crystal was relaxed beforehand in r²SCAN+rVV10 in VASP. The learned potential PET-MAD ranked its faces and endings, and with D3 chose the arrangement, and but for magnetic metals and some other magnets set the film's thinning and inner displacements and each slab's far face, which DFT holds as they are. r²SCAN+rVV10 in our DFT code (PAW, 480 eV, dipole correction) relaxed up to 6 Å on each side of the interface, and the same atoms of each slab alone, for up to three pairs of endings. The values are those of the pair with the highest work of separation less the cost of its two cuts, which is the potential's less what the bare slabs gain in DFT. Band edges are those of the unstrained bulk crystals in HSE06, plus any spin–orbit shift from r²SCAN in VASP, lined up by the atoms' potentials in each slab's middle, and followed to the interface along any field there.", "check_against_measurements": {"summary": "The barriers were compared with published measurements on 249 pairs, whatever face was measured and with a pair's two barriers related by its measured gap, and were 0.45 eV off for electrons and 0.53 for holes (root mean square), with the largest misses on wide gaps. Their differences between two substrates under one metal beat predicting none, though for electrons only narrowly without the gaps of over 5 eV, but those between two metals on one substrate didn't: they were 0.44 eV off against 0.38, though 70% of those measured at 0.2 eV or more had the right sign. The works were compared with those of 62 pairs, mostly from liquid drops on ceramics or glass and then raised by 28% (the median by which the solid metals' calculated surface energies exceed their liquids' measured surface tensions), and were 0.76 J/m² too high on average, most of all on nitrides, SiC and diamond, and their differences were worse than predicting none (1.04 against 0.54 J/m²). The dipole is unchecked. Where two metals' barriers were calculated to differ by 0.65 eV or more, the measured difference was typically a third of that, so a ranking of metals is the calculation's, and may not hold in real contacts. The 25 electron barriers that were calculated at 0.6 eV or less, with 1.5 eV or more for holes, were 0.5 eV too low on average. About a fifth of the library was added after this comparison: most of its magnets, ordered alloys and semimetals, every crystal of over 24 atoms, and those with Pr, Nd or a noble gas. Eleven electron barriers with those metals, seven of them Cr's, were then 0.77 eV off, or 0.43 without Cr on BN, which was 2.2 eV too low. Three more were stopped unfinished.", "properties": {"electron barrier": {"bar": "missed, with an error in a change of substrate of 0.63 eV, against a bar of 0.40 and 1.31 for predicting no change", "least_change_taken_as_resolved": "0.65 eV"}, "hole barrier": {"bar": "missed, with an error in a change of substrate of 0.80 eV, against a bar of 0.40 and 1.71 for predicting no change", "least_change_taken_as_resolved": "0.8 eV"}}, "failed": {"a barrier's change between two metals on one substrate": "an error of 0.44 eV, against a bar of 0.40 and 0.38 for predicting no change", "work of separation": "an error in a change of 1.04 J/m², against a bar of 0.45 and 0.54 for predicting no change"}}, "warnings": ["Nothing tests how far the two crystals would react in time, or whether this interface could be grown. Other faces, endings or oxygen contents can give very different values."], "caution": "Some of these results are doubtful; see the notes after them.", "substrate": {"formula": "Cu2CdGeSe4", "space_group": "I-42m", "lattice_lengths_A": [5.754, 5.754, 11.037], "face": "(001)", "cells_in_the_ending": 1, "outer_planes_before_relaxing": "Cu, Se₂ at 1.3 Å, CdGe at 2.8 Å (the cut goes through a plane of Cu₂, and leaves it partly filled, with Cu)", "on_the_relaxed_bare_face": "each element's outermost atom lies at a depth of 0.0 Å for Cu, 0.1 Å for Se, 1.5 Å for Cd and 1.6 Å for Ge", "hse06_gap_eV": 0.83, "r2scan_rvv10_gap_without_spin_orbit_coupling_eV": 0.17, "spin_orbit_coupling_included": true, "bare_ionisation_energy_eV": 5.3, "bare_electron_affinity_eV": 4.47}, "film": {"formula": "YPd3", "space_group": "Pm-3m", "lattice_lengths_A": [4.083, 4.083, 4.083], "face": "(100)", "cells_in_the_ending": 1, "outer_planes_before_relaxing": "YPd, Pd₂ at 2.0 Å", "on_the_relaxed_bare_face": "each element's outermost atom lies at a depth of 0.0 Å for Y and 0.2 Å for Pd", "note": "The lattice lengths are the unstrained crystal's, and the bare levels the strained film's.", "bare_work_function_eV": 3.68}, "fit": "2 cells of YPd₃(100) on 1 of Cu₂CdGeSe₄(001), with [01-1] along [100], in 33.1 Å² and 56 atoms; the film is strained by −0.4% and −0.4% in the plane and +0.4% along its normal", "values": {"electron_barrier_eV": 0.27, "hole_barrier_eV": 0.56, "work_of_separation_J_per_m2": 1.86, "shortest_distance_across_A": 2.51, "interface_dipole_eV": -1.07}, "standard_errors": {"electron_barrier_eV": 0.2, "hole_barrier_eV": 0.2, "interface_dipole_eV": 0.2}, "definitions": {"electron_barrier_eV": "The substrate's conduction edge less the Fermi level.", "hole_barrier_eV": "The Fermi level less the substrate's valence edge.", "work_of_separation_J_per_m2": "The energy to part the interface into two relaxed slabs, with the film still strained.", "shortest_distance_across_A": "The shortest distance between an atom of the substrate and one of the film.", "interface_dipole_eV": "How far joining raises the film's levels against the substrate's, from where a common vacuum level puts them.", "standard_errors": "Rough allowances for tied endings, a field in a slab, charge in r²SCAN's bands or a semimetal's gap on the k-mesh. They aren't statistical, and leave out the method's own error."}, "search": ["the learned potential PET-MAD, with D3's dispersion, relaxed 32 placings of 2 pairs of endings, and has a work of separation of 2.02 J/m² for this one", "Cu₂CdGeSe₄ ends, before relaxing and in one cell of its face, in Cu, Se₂ at 1.3 Å, CdGe at 2.8 Å (the cut goes through a plane of Cu₂, and leaves it partly filled, with Cu)", "YPd₃ ends, before relaxing and in one cell of its face, in YPd, Pd₂ at 2.0 Å"], "other_endings": ["in the same DFT with YPd₃ ending in Pd₂, YPd at 2.0 Å, which ranks 0.45 J/m² behind: electron barrier 0.07 eV, hole barrier 0.76 eV, dipole +0.30 eV and work of separation 1.40 J/m², with a bare work function of 4.84 eV for YPd₃ and Pd–Se nearest across (its joined cell's furthest atom, of Cu, moved 0.59 Å; less sure, for charge in r²SCAN's own bands)"], "bonding": "shortest distance across 2.51 Å (Pd–Se, the film's atom first); contacts within 1.17 times their covalent radii and 0.7 Å of both atoms' shortest: Pd–Se 6.0 per nm² at 2.51–2.59 Å, Pd–Cu 3.0 per nm² at 2.60 Å, Y–Se 12.1 per nm² at 2.86–3.14 Å, Y–Cu 3.0 per nm² at 3.10 Å", "structure": {"cell_A": [[5.754, 0.0, 0.0], [0.0, 5.754, 0.0], [0.0, 0.0, 46.08]], "symbols": "Cu Se Se Cd Ge Se Se Cu Cu Se Se Cd Ge Se Se Cu Cu Se Se Cd Ge Se Se Cu Cu Se Se Cd Ge Se Se Cu Pd Pd Y Pd Pd Pd Y Pd Pd Pd Y Pd Pd Pd Y Pd Pd Pd Y Pd Pd Pd Y Pd", "substrate_atoms": 32, "positions_from_the_learned_potential_A": [[2.88, 0.01, 6.99], [1.17, 4.33, 7.04], [4.6, 1.44, 7.04], [2.87, 2.88, 8.49], [5.75, 5.75, 8.57], [4.41, 4.42, 10.05], [1.34, 1.33, 10.05], [5.75, 2.88, 11.3], [2.88, 5.75, 11.3], [4.2, 1.55, 12.57], [1.55, 4.2, 12.57], [0.0, 0.0, 14.06], [2.88, 2.88, 14.06], [1.55, 1.55, 15.56], [4.2, 4.2, 15.56], [2.88, 0.0, 16.82], [0.0, 2.88, 16.82], [1.33, 4.43, 18.09], [4.43, 1.33, 18.09], [2.88, 2.88, 19.58], [0.0, 0.0, 19.58], [4.43, 4.43, 21.08], [1.33, 1.33, 21.08], [5.71, 2.84, 22.39], [2.95, 0.09, 22.3], [4.21, 1.51, 23.73], [1.62, 4.22, 23.46], [5.73, 5.52, 25.06], [2.6, 2.78, 25.14], [2.15, 0.01, 26.95], [4.81, 3.43, 26.75], [0.87, 1.96, 26.62], [2.81, 2.48, 39.09], [5.68, 2.48, 39.09], [1.37, 3.91, 37.14], [1.37, 1.04, 37.11], [2.81, 2.47, 35.07], [5.68, 2.47, 35.07], [1.37, 3.91, 33.05], [1.37, 1.03, 33.05], [2.82, 2.47, 31.0], [5.67, 2.46, 31.01], [1.35, 3.9, 28.94], [1.34, 1.07, 29.12], [5.69, 5.35, 39.09], [2.81, 5.35, 39.09], [4.25, 1.04, 37.14], [4.25, 3.91, 37.11], [5.68, 5.35, 35.07], [2.81, 5.35, 35.07], [4.24, 1.03, 33.07], [4.25, 3.91, 33.05], [5.67, 5.37, 31.0], [2.81, 5.37, 31.0], [4.26, 1.07, 28.78], [4.23, 3.95, 29.13]], "relaxed_positions_A": [[2.88, 0.01, 6.99], [1.17, 4.33, 7.04], [4.6, 1.44, 7.04], [2.87, 2.88, 8.49], [5.75, 5.75, 8.57], [4.41, 4.42, 10.05], [1.34, 1.33, 10.05], [5.75, 2.88, 11.3], [2.88, 5.75, 11.3], [4.2, 1.55, 12.57], [1.55, 4.2, 12.57], [0.0, 0.0, 14.06], [2.88, 2.88, 14.06], [1.55, 1.55, 15.56], [4.2, 4.2, 15.56], [2.88, 0.0, 16.82], [0.0, 2.88, 16.82], [1.33, 4.43, 18.09], [4.43, 1.33, 18.09], [2.88, 2.88, 19.58], [0.0, 0.0, 19.58], [4.43, 4.43, 21.08], [1.33, 1.33, 21.08], [5.7, 2.84, 22.36], [2.92, 0.06, 22.3], [4.18, 1.5, 23.7], [1.6, 4.19, 23.48], [5.7, 5.53, 25.06], [2.62, 2.75, 25.17], [2.3, -0.0, 26.96], [4.9, 3.38, 26.76], [0.93, 1.86, 26.67], [2.81, 2.5, 39.1], [5.69, 2.5, 39.1], [1.37, 3.94, 37.15], [1.37, 1.06, 37.11], [2.81, 2.5, 35.07], [5.68, 2.5, 35.07], [1.38, 3.93, 33.05], [1.37, 1.06, 33.04], [2.82, 2.51, 30.99], [5.68, 2.5, 31.0], [1.33, 3.93, 28.94], [1.36, 1.07, 29.12], [5.69, 5.38, 39.1], [2.81, 5.38, 39.1], [4.25, 1.06, 37.15], [4.25, 3.94, 37.11], [5.68, 5.38, 35.07], [2.81, 5.37, 35.07], [4.25, 1.05, 33.06], [4.26, 3.93, 33.05], [5.67, 5.39, 31.0], [2.82, 5.38, 30.99], [4.26, 1.14, 28.85], [4.22, 4.0, 29.09]], "largest_force_eV_per_A": 0.023}, "notes_on_the_results": {"known_limit": "Against measurements of liquid metals on crystals with a gap, this method's works of separation did worse than predicting no change. They are those of ideal, clean faces, and can be many times the measured ones, above all on diamond, SiC and nitrides. Our DFT code often warns that a k-mesh, which is shifted off Γ, lacks the crystal's symmetry. For 107 bulk crystals with that warning, the HSE06 gaps were within 0.1 eV of VASP's. Its effect on the slabs is untested. ", "warnings": ["Cu₂CdGeSe₄'s bare levels, and so the dipole, are those of its partly filled plane, and may be far from a real surface's. So may the line-up, where the crystals hardly bond.", "The Fermi level has reached r²SCAN's own conduction band, whose carriers hold it back, so the barriers are less sure. The edges are read just behind the relaxed atoms.", "The joined cell has rearranged, moving an atom of Cu in Cu₂CdGeSe₄ by 1.8 Å, and another search could end elsewhere."]}, "run_times": ["structure search with the learned potential PET-MAD and D3 (56 atoms): 88 s on 16 vCPUs (AMD EPYC).", "r²SCAN+rVV10 potentials and edges of a bulk crystal in our DFT code (8 atoms): 15 s on 16 vCPUs (AMD EPYC).", "HSE06 band edges of a bulk crystal in our DFT code (8 atoms): 19 s on 16 vCPUs (AMD EPYC).", "r²SCAN+rVV10 relaxation of a slab in our DFT code, 5 runs (24 to 56 atoms): 34 to 193 s each on 16 vCPUs (AMD EPYC, Intel Xeon).", "r²SCAN+rVV10 single point of a slab in our DFT code, 5 runs (24 to 56 atoms): 24 to 322 s each on 16 vCPUs (AMD EPYC, Intel Xeon)."]}